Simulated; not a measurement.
{"formula": "Y2Ni2Ir5", "space_group": "R-3m", "property": "plasma frequency and Fermi velocity", "method": {"name": "r²SCAN", "program": "The DFT code and BoltzTraP2 26.3.1", "known_error": "In our tests on 28 metals, its plasma frequencies missed the measured ones by 13% in the median and were mostly too high, most of all in the magnets Fe and FeSn, at 1.7 and 2.6 times the measured."}, "notes": ["BoltzTraP2 interpolated the bands from 1572 irreducible k-points. The sums over the Fermi surface are at 300 K, without spin–orbit coupling. The plasma frequency is Drude's, unscreened. All electrons are taken to have one mean free path λ, which isn't calculated. Correlations that make electrons heavier are left out."], "values": {"plasma_frequency_eV": 2.95, "rms_fermi_velocity_1e5_m_per_s": 2.41, "resistivity_times_mean_free_path_1e-16_ohm_m2": 15.2, "lowest_plasma_frequency_eV": 2.28, "highest_plasma_frequency_eV": 3.23, "resistivity_times_mean_free_path_along_best_axis_1e-16_ohm_m2": 13.1, "resistivity_times_mean_free_path_along_worst_axis_1e-16_ohm_m2": 22.0}, "structure": {"cell": {"a": 5.237, "c": 37.224}, "sites": [["Y", "6c", 0, 0, 0.3523], ["Y", "6c", 0, 0, 0.4498], ["Ni", "6c", 0, 0, 0.1125], ["Ni", "6c", 0, 0, 0.2205], ["Ir", "3a", 0, 0, 0], ["Ir", "9d", 0.5, 0, 0.5], ["Ir", "18h", 0.1655, 0.8345, 0.7257]], "relaxed_in": "r²SCAN", "starting_structure": "a guess, made by putting other elements into another crystal's structure, and relaxing or resizing it with learned potentials"}, "ground_state": {"method": "r²SCAN", "program": "dft", "energy_above_hull_meV_per_atom": 0, "magnetic_order": "none"}, "notes_on_the_results": {"notes": ["The plasma frequency is 3.23 eV in the ab plane and 2.28 along c, with a root mean square of 2.95. On their own k-mesh, these sums have 0.94 states per eV and atom at the Fermi level.", "The resistivity times λ is 13.1 × 10⁻¹⁶ Ω m² in the ab plane and 22.0 along c, with a harmonic mean of 15.2."]}, "run_times": {"this_property": ["r²SCAN single point with band energies, 11 runs (18 atoms, 200 k-points): from 14 s (bands at 42 k-points) to 2.0 min (bands at 256 k-points) on 16 vCPUs (Intel Xeon), summing to 13 min.", "BoltzTraP2, band interpolation and Boltzmann transport, 5 runs (18 atoms, 13 bands): from 3 s (42 irreducible k-points) to 16 s (1,572 irreducible k-points) on 4 vCPUs (AMD EPYC), summing to 33 s.", "Together these used 3.6 vCPU-hours."]}}